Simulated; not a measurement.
{"series": "Clusters of 5 atoms on bare hexagonal La₂O₃(0001)", "what_changes": "the metal", "about": "These values are gathered from the members' own records, and the series may have further members that aren't given here. A pair of members is compared in the methods that have both. The methods disagree on it if two put it in opposite orders, each by more than any stated margin, and it's otherwise too close to tell if one is within that margin. Signs are counted likewise. A percentage is null where the mean size is within the margin. Agreement between methods doesn't show that they're right.", "quantities": [{"quantity": "heaped less flat, for the whole cluster (positive if flat is lower), in eV", "methods_and_checks": ["Slab DFT in our DFT code, on the lowest flat and heaped clusters that a search with learned potentials and DFT found. Each semilocal method relaxed those, and any hybrid's or VASP's values are single points. A positive binding is a gain. One that breaks or much stretches a bond of the slab counts as reacted, and is used only where no other was found, or where most clusters react. A cluster is heaped if an atom sits on top of others, or stands over 1.2 Å above one and clearly further from the slab, so an upright one counts. Any other is called flat, and can be tilted, puckered or even three-dimensional. Either may be a saddle. This method missed our own marks against measurements. In r²SCAN+rVV10, dimers' binding on metals had a median error of 47% (0.09 eV; always guessing the measured median gives 34%), too strong in 6 of 14, with the right sign in 10 of 11 changes over 0.1 eV. Lone atoms' binding, nearly all on metals, had a median error of 26% (0.53 eV; always guessing the measured median gives 15%), too strong in 21 of 26, with the right sign in 48 of 62 changes over 0.1 eV. Whether the flat cluster of six is the lower gave the observed wetting in 50 of 59 pairs, and wrongly said 'wets' in 9 and 'does not wet' in 0, while guessing that metals alone are wetted gets 50. No nitride, silica or passivated face was among these. The search can miss a form's lowest cluster, and the slab, its mesh or a sheet's cell can be too small. A search of twice the effort from another seed, on 25 random pairs whose surface mostly stays intact, ended over 0.1 eV lower for 8 of 129 structures and as much higher for 1 (by at most 1.2 eV, or 11% of that one's binding against free atoms). It found 6 forms that the first hadn't, and missed 3. With a denser mesh (and a metal one layer thicker) or a wider sheet, the binding per atom of 12 clusters of four against free atoms moved by at most 0.09 eV (2%). Heaped less flat moved by at most 0.11 eV (10% of its mean size), but for one case whose new search missed the lowest heap, by 2.0 eV."], "members": [{"member": "Co", "note": "Its own record lists doubts.", "r²SCAN+rVV10": -0.3, "PBEsol": -0.3, "rev-vdW-DF2": -0.5}, {"member": "Cu", "r²SCAN+rVV10": 0.09, "PBEsol": 0.05, "rev-vdW-DF2": 0.03}, {"member": "Mo", "note": "Its own record lists doubts.", "r²SCAN+rVV10": -0.28, "PBEsol": -0.38, "rev-vdW-DF2": -0.45}, {"member": "Rh", "note": "Its own record lists doubts.", "r²SCAN+rVV10": -0.39, "PBEsol": -1.02, "rev-vdW-DF2": -0.85}, {"member": "W", "note": "Its flat form's atoms differ in height by 0.8 Å, so that form isn't a level layer. Its own record lists doubts.", "r²SCAN+rVV10": -0.57, "PBEsol": -0.47, "rev-vdW-DF2": -0.61}], "agreement": {"margin": 0.05, "all methods": {"on_each_member's_sign": {"agree": 4, "disagree": 0, "too_close_to_tell": 1}, "on_each_pair's_order": {"agree": 8, "disagree": 1, "too_close_to_tell": 1}}, "PBEsol against r²SCAN+rVV10": {"on_each_member's_sign": {"agree": 4, "disagree": 0, "too_close_to_tell": 1}, "on_each_pair's_order": {"agree": 8, "disagree": 1, "too_close_to_tell": 1}, "mean_difference": -0.134, "mean_absolute_difference_as_percent_of_the_mean_size": 53.4, "mean_absolute_difference_in_changes_between_members_as_percent_of_their_mean_size": 109.1}, "rev-vdW-DF2 against r²SCAN+rVV10": {"on_each_member's_sign": {"agree": 4, "disagree": 0, "too_close_to_tell": 1}, "on_each_pair's_order": {"agree": 8, "disagree": 1, "too_close_to_tell": 1}, "mean_difference": -0.186, "mean_absolute_difference_as_percent_of_the_mean_size": 57.1, "mean_absolute_difference_in_changes_between_members_as_percent_of_their_mean_size": 68.5}}}, {"quantity": "binding per atom, against lone adatoms, in eV", "methods_and_checks": ["Slab DFT in our DFT code, on the lowest flat and heaped clusters that a search with learned potentials and DFT found. Each semilocal method relaxed those, and any hybrid's or VASP's values are single points. A positive binding is a gain. One that breaks or much stretches a bond of the slab counts as reacted, and is used only where no other was found, or where most clusters react. A cluster is heaped if an atom sits on top of others, or stands over 1.2 Å above one and clearly further from the slab, so an upright one counts. Any other is called flat, and can be tilted, puckered or even three-dimensional. Either may be a saddle. This method missed our own marks against measurements. In r²SCAN+rVV10, dimers' binding on metals had a median error of 47% (0.09 eV; always guessing the measured median gives 34%), too strong in 6 of 14, with the right sign in 10 of 11 changes over 0.1 eV. Lone atoms' binding, nearly all on metals, had a median error of 26% (0.53 eV; always guessing the measured median gives 15%), too strong in 21 of 26, with the right sign in 48 of 62 changes over 0.1 eV. Whether the flat cluster of six is the lower gave the observed wetting in 50 of 59 pairs, and wrongly said 'wets' in 9 and 'does not wet' in 0, while guessing that metals alone are wetted gets 50. No nitride, silica or passivated face was among these. The search can miss a form's lowest cluster, and the slab, its mesh or a sheet's cell can be too small. A search of twice the effort from another seed, on 25 random pairs whose surface mostly stays intact, ended over 0.1 eV lower for 8 of 129 structures and as much higher for 1 (by at most 1.2 eV, or 11% of that one's binding against free atoms). It found 6 forms that the first hadn't, and missed 3. With a denser mesh (and a metal one layer thicker) or a wider sheet, the binding per atom of 12 clusters of four against free atoms moved by at most 0.09 eV (2%). Heaped less flat moved by at most 0.11 eV (10% of its mean size), but for one case whose new search missed the lowest heap, by 2.0 eV."], "members": [{"member": "Co", "note": "Its own record lists doubts.", "r²SCAN+rVV10": 1.32, "PBEsol": 2.18, "rev-vdW-DF2": 1.86}, {"member": "Cu", "r²SCAN+rVV10": 1.29, "PBEsol": 1.41, "rev-vdW-DF2": 1.23}, {"member": "Mo", "note": "Its own record lists doubts.", "r²SCAN+rVV10": 2.54, "PBEsol": 3.36, "rev-vdW-DF2": 3.06}, {"member": "Rh", "note": "Its own record lists doubts.", "r²SCAN+rVV10": 1.32, "PBEsol": 1.46, "rev-vdW-DF2": 1.42}, {"member": "W", "note": "Its flat form's atoms differ in height by 0.8 Å, so that form isn't a level layer. Its own record lists doubts.", "r²SCAN+rVV10": 2.96, "PBEsol": 2.86, "rev-vdW-DF2": 2.89}], "agreement": {"margin": 0.04, "all methods": {"on_each_member's_sign": {"agree": 5, "disagree": 0}, "on_each_pair's_order": {"agree": 6, "disagree": 1, "too_close_to_tell": 3}}, "PBEsol against r²SCAN+rVV10": {"on_each_member's_sign": {"agree": 5, "disagree": 0}, "on_each_pair's_order": {"agree": 6, "disagree": 1, "too_close_to_tell": 3}, "mean_difference": 0.368, "mean_absolute_difference_as_percent_of_the_mean_size": 21.6, "mean_absolute_difference_in_changes_between_members_as_percent_of_their_mean_size": 57.5}, "rev-vdW-DF2 against r²SCAN+rVV10": {"on_each_member's_sign": {"agree": 5, "disagree": 0}, "on_each_pair's_order": {"agree": 6, "disagree": 1, "too_close_to_tell": 3}, "mean_difference": 0.206, "mean_absolute_difference_as_percent_of_the_mean_size": 13.7, "mean_absolute_difference_in_changes_between_members_as_percent_of_their_mean_size": 39.5}}}, {"quantity": "energy per atom over the bulk metal, in eV", "methods_and_checks": ["Slab DFT in our DFT code, on the lowest flat and heaped clusters that a search with learned potentials and DFT found. Each semilocal method relaxed those, and any hybrid's or VASP's values are single points. A positive binding is a gain. One that breaks or much stretches a bond of the slab counts as reacted, and is used only where no other was found, or where most clusters react. A cluster is heaped if an atom sits on top of others, or stands over 1.2 Å above one and clearly further from the slab, so an upright one counts. Any other is called flat, and can be tilted, puckered or even three-dimensional. Either may be a saddle. This method missed our own marks against measurements. In r²SCAN+rVV10, dimers' binding on metals had a median error of 47% (0.09 eV; always guessing the measured median gives 34%), too strong in 6 of 14, with the right sign in 10 of 11 changes over 0.1 eV. Lone atoms' binding, nearly all on metals, had a median error of 26% (0.53 eV; always guessing the measured median gives 15%), too strong in 21 of 26, with the right sign in 48 of 62 changes over 0.1 eV. Whether the flat cluster of six is the lower gave the observed wetting in 50 of 59 pairs, and wrongly said 'wets' in 9 and 'does not wet' in 0, while guessing that metals alone are wetted gets 50. No nitride, silica or passivated face was among these. The search can miss a form's lowest cluster, and the slab, its mesh or a sheet's cell can be too small. A search of twice the effort from another seed, on 25 random pairs whose surface mostly stays intact, ended over 0.1 eV lower for 8 of 129 structures and as much higher for 1 (by at most 1.2 eV, or 11% of that one's binding against free atoms). It found 6 forms that the first hadn't, and missed 3. With a denser mesh (and a metal one layer thicker) or a wider sheet, the binding per atom of 12 clusters of four against free atoms moved by at most 0.09 eV (2%). Heaped less flat moved by at most 0.11 eV (10% of its mean size), but for one case whose new search missed the lowest heap, by 2.0 eV."], "members": [{"member": "Co", "note": "Its own record lists doubts.", "r²SCAN+rVV10": 1.81, "PBEsol": 1.92, "rev-vdW-DF2": 1.82}, {"member": "Cu", "r²SCAN+rVV10": 1.44, "PBEsol": 1.41, "rev-vdW-DF2": 1.28}, {"member": "Mo", "note": "Its own record lists doubts.", "r²SCAN+rVV10": 2.64, "PBEsol": 2.62, "rev-vdW-DF2": 2.52}, {"member": "Rh", "note": "Its own record lists doubts.", "r²SCAN+rVV10": 2.06, "PBEsol": 2.11, "rev-vdW-DF2": 2.02}, {"member": "W", "note": "Its flat form's atoms differ in height by 0.8 Å, so that form isn't a level layer. Its own record lists doubts.", "r²SCAN+rVV10": 3.21, "PBEsol": 3.1, "rev-vdW-DF2": 2.96}], "agreement": {"margin": 0.04, "all methods": {"on_each_member's_sign": {"agree": 5, "disagree": 0}, "on_each_pair's_order": {"agree": 10, "disagree": 0}}, "PBEsol against r²SCAN+rVV10": {"on_each_member's_sign": {"agree": 5, "disagree": 0}, "on_each_pair's_order": {"agree": 10, "disagree": 0}, "mean_difference": 0.0, "mean_absolute_difference_as_percent_of_the_mean_size": 2.9, "mean_absolute_difference_in_changes_between_members_as_percent_of_their_mean_size": 11.9}, "rev-vdW-DF2 against r²SCAN+rVV10": {"on_each_member's_sign": {"agree": 5, "disagree": 0}, "on_each_pair's_order": {"agree": 10, "disagree": 0}, "mean_difference": -0.112, "mean_absolute_difference_as_percent_of_the_mean_size": 5.2, "mean_absolute_difference_in_changes_between_members_as_percent_of_their_mean_size": 14.6}}}]}